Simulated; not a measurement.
{"property": "how strain changes a point defect's energies", "host": "monoclinic HfO2", "formula": "HfO2", "defect": "S on a site of O paired with Sr on a site of Hf", "symbol": "S_O–Sr_Hf", "method": "Plane-wave PAW DFT, in a supercell of 144 sites with one k-point away from Γ, Gaussian smearing of 0.01 eV and no symmetry, at 0 K and without vibrations, dispersion or spin–orbit coupling. Each charge starts from its own lowest site, structure and spin, which a search of many sites, rebonded shapes and random moves had found in r²SCAN and HSE06, without strain and with an older build. HSE06 relaxed the atoms to 0.005 eV/Å without strain, and to 0.01 at each strain of the series. DD-r²SCAN and r²SCAN each moved the atoms again, without strain. Each method has its own lattice and elastic constants, and its cutoff's middle is 510 eV in HSE06, 570 eV in DD-r²SCAN and 570 eV in r²SCAN. DD-r²SCAN is a dielectric-dependent global hybrid on r²SCAN, whose 22.0% of exact exchange is the inverse of r²SCAN's optical permittivity. Each relaxed cell was searched for lower electronic states. A strained one starts from the unstrained structure and magnetic order, so another form may come lower under strain. Dipoles come from the stress less the perfect supercell's, averaged over the defect's own symmetry. Charged formation energies have Kumagai and Oba's correction, with r²SCAN's static permittivity and its slope in the strain. Their dipoles take the band edge's own slope, in place of the program's estimated offset.", "known_error": "Against measurements, and as a share of their mean size, HSE06 missed the volumes of 12 dopants in Si, Ge, GaAs and diamond by 20% on average, the pressure shifts of 16 levels in Si, Ge, GaAs and InP by 19%, and the traceless dipoles of 6 defects in Si and diamond by 26%, with every clear sign right. Most of those levels' shifts are largely the band's own. No other host was checked, and so no oxide or nitride.", "definitions": "Strain and stress are positive in tension. The conventional cell's a lies along x and its b in the plane of x and y, and tensors are listed as xx, yy, zz, yz, xz and xy. The elastic dipole is minus the formation energy's slope in the strain, with the atoms' chemical potentials fixed. The relaxation volume is that energy's slope in the pressure, where 1 Å³ is 6.24 meV/GPa. It's the crystal's change of volume at a fixed number of sites. An atom's listed neighbours are only its nearest, and may leave out bonds that are over about a tenth longer. A charged defect's values depend on where its electrons go, and have the Fermi level tied to the valence band's top unless they name the conduction band. Where a strain splits either edge, dipoles and slopes take its mean, while the series takes the highest valence state and the lowest conduction one. Under biaxial strain the crystal is a film on the named plane with a free face, and under uniaxial stress a bar along the named direction with free sides, both by linear elasticity. The values hold only for the printed form and its copies under the host's symmetry. Any form on an unlike site or along an unlike bond wasn't strained, though it can lie close in energy and have slopes of the other sign.", "notes": ["By the search it can also take the charge +4, at which it wasn't strained."], "host_crystal": {"space_group": "P2_1/c", "a_b_c_Å": {"HSE06": [5.127, 5.174, 5.302], "DD-r²SCAN": [5.102, 5.164, 5.274], "r²SCAN": [5.113, 5.182, 5.295]}, "β_in_HSE06_degrees": 99.6, "volume_per_atom_Å3": {"HSE06": 11.56, "DD-r²SCAN": 11.42, "r²SCAN": 11.53}, "bulk_modulus_GPa": {"HSE06": 209, "DD-r²SCAN": 202, "r²SCAN": 195}, "elastic_constants_in_HSE06_GPa": {"C11": 358, "C12": 180, "C13": 107, "C15": 45, "C22": 421, "C23": 174, "C25": -9, "C33": 305, "C35": 2, "C44": 97, "C46": -11, "C55": 101, "C66": 141}, "band_gap_eV": {"HSE06": 5.72, "DD-r²SCAN": 6.59, "r²SCAN": 4.59}, "gap_under_pressure_meV_per_GPa": {"HSE06": 0.4, "DD-r²SCAN": 7.8, "r²SCAN": 5.4}, "dipole_to_add_per_unit_charge_for_the_conduction_band_in_HSE06_eV": [0.9, 1.7, -2.1, 0.0, -2.7, 0.0]}, "states": [{"charge": 2, "net_spin_μB": 0, "structure_in_HSE06": {"point_group_within_0.1_Å": "1", "in_words": "One Sr has 5 O at 2.21 to 2.53 Å, 2 O at 2.72 to 2.84 Å and 1 S at 2.97 Å, and lies 0.50 Å from a site of Hf, which in the perfect crystal has 7 neighbours at a mean 2.15 Å. One S lies between the sites, with 2 O at 1.62 to 1.63 Å. A site of O, which in the perfect crystal has 3 neighbours at a mean 2.08 Å, is empty, with 1 Sr at 1.71 Å and 2 Hf at 2.31 to 2.38 Å from its middle. The host's other largest moves are O by 0.46 Å, O by 0.36 Å and O by 0.32 Å.", "nearest_atoms_Å": ["Sr -0.84 -0.64 -0.52", "S 0.17 1.91 0.61", "O 0.23 1.40 -0.94", "O 0.00 0.53 1.43", "O -1.93 -1.90 -1.98", "Hf 2.00 -3.01 -0.92", "O -2.27 -1.90 0.84", "O 0.95 -1.87 -2.35", "Hf 1.65 -0.65 1.98", "O -2.15 0.86 -2.08", "O -2.65 0.95 0.73"]}, "Bader_charges_and_volumes_in_HSE06": "Sr +1.61 e and 15.5 Å³; S +1.17 e and 11.0 Å³; the perfect host's Hf +2.77 e and 9.8 Å³; the perfect host's O -1.39 e and 12.5 Å³", "elastic_dipole_eV": {"HSE06": [26.8, 29.1, 19.0, 2.0, 2.5, -2.5], "DD-r²SCAN": [27.1, 30.0, 18.3, 2.4, 2.6, -2.7], "r²SCAN": [27.0, 29.1, 18.1, 2.2, 2.5, -2.5]}, "relaxation_volume_Å3": {"HSE06": 17.6, "DD-r²SCAN": 17.4, "r²SCAN": 18.0}, "relaxation_volume_with_the_Fermi_level_at_the_conduction_band_Å3": {"HSE06": 17.7, "DD-r²SCAN": 19.9, "r²SCAN": 19.8}, "slopes_of_the_formation_energy": {"meV_per_%_of_biaxial_strain": {"(0 0 1)": {"HSE06": -376, "DD-r²SCAN": -388, "r²SCAN": -380}}, "meV_per_%_of_strain_under_uniaxial_stress": {"[1 0 0]": {"HSE06": -120, "DD-r²SCAN": -124, "r²SCAN": -127}}}}, {"charge": 0, "net_spin_μB": 0, "structure_in_HSE06": {"point_group_within_0.1_Å": "1", "in_words": "One Sr has 6 O at 2.25 to 2.46 Å and 1 S at 2.72 Å, and lies on a site of Hf, which in the perfect crystal has 7 neighbours at a mean 2.15 Å. One S lies between the sites, with 1 O at 1.66 Å. A site of O, which in the perfect crystal has 3 neighbours at a mean 2.08 Å, is empty, with 1 Sr at 2.14 Å and 2 Hf at 2.24 to 2.36 Å from its middle. The host's other largest moves are O by 0.39 Å, Hf by 0.39 Å and O by 0.36 Å.", "nearest_atoms_Å": ["Sr -0.72 -1.40 0.14", "S 0.26 1.13 0.38", "O 0.84 2.69 0.36", "Hf -0.32 0.99 -2.51", "O 1.35 -2.24 0.46", "O -1.51 -2.89 -1.40", "O -1.97 -2.94 1.42", "Hf 2.57 1.29 -0.32", "O -1.84 -0.10 -1.59", "O -2.44 -0.04 1.26", "O 0.00 -0.75 2.41"]}, "Bader_charges_and_volumes_in_HSE06": "Sr +1.57 e and 14.3 Å³; S -0.09 e and 17.1 Å³", "elastic_dipole_eV": {"HSE06": [26.6, 26.7, 12.5, -1.0, 5.2, -3.4], "DD-r²SCAN": [27.4, 26.9, 12.7, -1.0, 5.6, -3.5], "r²SCAN": [27.0, 26.3, 12.8, -0.8, 5.5, -3.5]}, "relaxation_volume_Å3": {"HSE06": 14.6, "DD-r²SCAN": 14.5, "r²SCAN": 15.0}, "slopes_of_the_formation_energy": {"meV_per_%_of_biaxial_strain": {"(0 0 1)": {"HSE06": -400, "DD-r²SCAN": -405, "r²SCAN": -394}}, "meV_per_%_of_strain_under_uniaxial_stress": {"[1 0 0]": {"HSE06": -122, "DD-r²SCAN": -127, "r²SCAN": -127}}}}, {"charge": -2, "net_spin_μB": 0, "structure_in_HSE06": {"point_group_within_0.1_Å": "1", "in_words": "One Sr has 6 O at 2.27 to 2.51 Å and 1 S at 2.77 Å, and lies on a site of Hf, which in the perfect crystal has 7 neighbours at a mean 2.15 Å. One S lies between the sites, with 2 Hf at 2.39 to 2.42 Å, 2 O at 2.64 to 2.72 Å, 1 Sr at 2.77 Å, 1 Hf at 2.80 Å and 1 O at 2.88 Å. A site of O, which in the perfect crystal has 3 neighbours at a mean 2.08 Å, is empty, with 1 Sr at 2.19 Å and 2 Hf at 2.32 Å from its middle. The host's other largest moves are O by 0.54 Å, O by 0.37 Å and O by 0.33 Å.", "nearest_atoms_Å": ["Sr -0.38 0.34 -1.56", "S 0.05 0.04 1.16", "O 0.81 -1.46 -2.26", "O 1.64 1.34 -1.16", "O -1.18 1.87 -3.10", "Hf -1.04 -2.09 1.17", "Hf 2.30 0.81 0.68", "O -1.67 1.98 -0.29", "O -1.63 -0.88 -3.29", "O -2.14 -1.04 -0.42", "O 1.09 2.46 1.29", "O -0.33 -1.59 3.31", "Hf -1.24 0.21 3.64", "O -1.97 1.74 2.32"]}, "Bader_charges_and_volumes_in_HSE06": "Sr +1.56 e and 14.3 Å³; S -1.21 e and 20.9 Å³", "elastic_dipole_eV": {"HSE06": [32.9, 36.1, 9.9, -0.7, 4.6, 5.8], "DD-r²SCAN": [34.6, 36.5, 11.7, -0.6, 4.9, 6.0], "r²SCAN": [33.3, 35.6, 11.4, -0.5, 4.8, 5.8]}, "relaxation_volume_Å3": {"HSE06": 16.6, "DD-r²SCAN": 17.0, "r²SCAN": 17.2}, "relaxation_volume_with_the_Fermi_level_at_the_conduction_band_Å3": {"HSE06": 16.5, "DD-r²SCAN": 14.5, "r²SCAN": 15.5}, "slopes_of_the_formation_energy": {"meV_per_%_of_biaxial_strain": {"(0 0 1)": {"HSE06": -583, "DD-r²SCAN": -585, "r²SCAN": -565}}, "meV_per_%_of_strain_under_uniaxial_stress": {"[1 0 0]": {"HSE06": -156, "DD-r²SCAN": -165, "r²SCAN": -158}}}}], "levels": [{"transition": "(+2/0)", "notes": ["These charges' lowest forms are different centres, on unlike sites, along unlike axes or with their parts exchanged. So this level and its shifts hold only if the defect can move from one to the other."], "above_the_valence_band_eV": {"HSE06": 2.1, "DD-r²SCAN": 2.44, "r²SCAN": 1.27}, "growth_of_its_distance_from_the_valence_band_meV_per_GPa": {"HSE06": -9, "DD-r²SCAN": -9, "r²SCAN": -9}, "growth_of_its_distance_from_the_conduction_band_meV_per_GPa": {"HSE06": 10, "DD-r²SCAN": 17, "r²SCAN": 15}}, {"transition": "(0/-2)", "notes": ["These charges' lowest forms are different centres, on unlike sites, along unlike axes or with their parts exchanged. So this level and its shifts hold only if the defect can move from one to the other."], "above_the_valence_band_eV": {"HSE06": 2.63, "DD-r²SCAN": 3.03, "r²SCAN": 1.82}, "growth_of_its_distance_from_the_valence_band_meV_per_GPa": {"HSE06": 6, "DD-r²SCAN": 8, "r²SCAN": 7}, "growth_of_its_distance_from_the_conduction_band_meV_per_GPa": {"HSE06": -6, "DD-r²SCAN": 0, "r²SCAN": -1}}], "agreement_of_the_methods": "Each of the defect's volumes and slopes has 3 methods. Of the 15 that aren't close to zero, they agree on every sign, and their range is a median 4% of the largest size. They agree on the order of the charges' volumes.", "series_in_HSE06": {"hydrostatic_pressure": {"volume_change_%": [-1.5, 0.0, 1.5], "pressure_GPa": [3.05, 0.0, -3.16], "band_gap_eV": [5.732, 5.718, 5.723], "charge_+2": {"change_in_formation_energy_meV": [333, 0, -355], "the_same_at_the_conduction_band_meV": [360, 0, -346], "mean_distance_from_Sr_to_its_4_nearest_O_Å": [2.321, 2.329, 2.338], "mean_distance_from_S_to_its_2_nearest_O_Å": [1.623, 1.625, 1.627]}, "charge_0": {"change_in_formation_energy_meV": [279, 0, -294], "mean_distance_from_Sr_to_its_6_nearest_O_Å": [2.366, 2.377, 2.389], "mean_distance_from_S_to_its_1_nearest_O_Å": [1.661, 1.662, 1.663]}, "charge_-2": {"change_in_formation_energy_meV": [328, 0, -324], "mean_distance_from_Sr_to_its_6_nearest_O_Å": [2.367, 2.382, 2.398], "mean_distance_from_S_to_its_2_nearest_Hf_Å": [2.4, 2.407, 2.413]}, "(+2/0)_between_different_centres_above_the_valence_band_eV": [2.075, 2.102, 2.132], "(0/-2)_between_different_centres_above_the_valence_band_eV": [2.652, 2.628, 2.612]}, "biaxial_strain_on_(0 0 1)": {"strain_%": [-2.0, -1.0, 0.0, 1.0, 2.0], "stress_GPa": [-8.91, -4.41, 0.0, 4.24, 8.28], "volume_change_per_unit_strain": 1.08, "band_gap_eV": [5.882, 5.782, 5.718, 5.67, 5.63], "rise_of_the_valence_top_beyond_its_mean_slope_meV": [-37, -8, 0, -7, -28], "charge_+2": {"change_in_formation_energy_meV": [656, 352, 0, -390, -814], "the_same_at_the_conduction_band_meV": [984, 480, 0, -487, -990], "mean_distance_from_Sr_to_its_4_nearest_O_Å": [2.314, 2.322, 2.329, 2.338, 2.348], "mean_distance_from_S_to_its_2_nearest_O_Å": [1.62, 1.623, 1.625, 1.627, 1.627]}, "charge_0": {"change_in_formation_energy_meV": [816, 403, 0, -399, -798], "mean_distance_from_Sr_to_its_6_nearest_O_Å": [2.363, 2.37, 2.377, 2.385, 2.393], "mean_distance_from_S_to_its_1_nearest_O_Å": [1.659, 1.661, 1.662, 1.664, 1.665]}, "charge_-2": {"change_in_formation_energy_meV": [1265, 603, 0, -566, -1100], "mean_distance_from_Sr_to_its_6_nearest_O_Å": [2.355, 2.368, 2.382, 2.396, 2.412], "mean_distance_from_S_to_its_2_nearest_Hf_Å": [2.379, 2.393, 2.407, 2.422, 2.438]}, "(+2/0)_between_different_centres_above_the_valence_band_eV": [2.182, 2.127, 2.102, 2.097, 2.109], "(0/-2)_between_different_centres_above_the_valence_band_eV": [2.852, 2.728, 2.628, 2.545, 2.477]}, "uniaxial_stress_along_[1 0 0]": {"strain_%": [-1.0, 0.0, 1.0], "stress_GPa": [-2.48, 0.0, 2.59], "volume_change_per_unit_strain": 0.49, "band_gap_eV": [5.737, 5.718, 5.7], "charge_+2": {"change_in_formation_energy_meV": [118, 0, -125], "the_same_at_the_conduction_band_meV": [156, 0, -162], "mean_distance_from_Sr_to_its_4_nearest_O_Å": [2.328, 2.329, 2.33], "mean_distance_from_S_to_its_2_nearest_O_Å": [1.623, 1.625, 1.627]}, "charge_0": {"change_in_formation_energy_meV": [116, 0, -129], "mean_distance_from_Sr_to_its_6_nearest_O_Å": [2.374, 2.377, 2.38], "mean_distance_from_S_to_its_1_nearest_O_Å": [1.663, 1.662, 1.662]}, "charge_-2": {"change_in_formation_energy_meV": [151, 0, -164], "mean_distance_from_Sr_to_its_6_nearest_O_Å": [2.377, 2.382, 2.387], "mean_distance_from_S_to_its_2_nearest_Hf_Å": [2.404, 2.407, 2.411]}, "(+2/0)_between_different_centres_above_the_valence_band_eV": [2.101, 2.102, 2.1], "(0/-2)_between_different_centres_above_the_valence_band_eV": [2.645, 2.628, 2.61]}}, "run_times": ["HSE06 relaxation and search for lower states of the perfect supercell, in the DFT code (144 atoms): 42 s on one H200.", "HSE06 relaxation and search for lower states, in the DFT code, 3 runs (144 atoms): 45 to 49 s each on one H100.", "HSE06 relaxations and searches for lower states under strain of the perfect supercell, in the DFT code, 2 runs (144 atoms): 76 to 92 s each on one H200.", "HSE06 relaxations and searches for lower states under strain of the perfect supercell, in the DFT code (144 atoms): 138 s on one H100.", "HSE06 relaxations and searches for lower states under strain, in the DFT code, 3 runs (144 atoms): 289 to 314 s each on one H100.", "DD-r²SCAN relaxation and search for lower states of the perfect supercell, in the DFT code (144 atoms): 56 s on one H200.", "DD-r²SCAN relaxation and search for lower states, in the DFT code, 3 runs (144 atoms): 59 to 91 s each on one H100.", "r²SCAN relaxation and search for lower states of the perfect supercell, in the DFT code (144 atoms): 178 s on 16 vCPUs (AMD EPYC).", "r²SCAN relaxation and search for lower states, in the DFT code, 3 runs (144 atoms): 272 to 313 s each on 16 vCPUs (AMD EPYC 9755, Intel Xeon 6975P-C)."]}